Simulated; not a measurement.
{"formula": "Ca10(AsO4)6Se", "space_group": "P-3", "property": "effective masses", "method": {"name": "r²SCAN without spin–orbit coupling or phonons, as the bare bands' conductivity masses, averaged over each edge's carriers at 300 K", "program": "The DFT code and BoltzTraP2 26.3.1", "known_error": "We have no test on bands as narrow as its holes', whose masses depend strongly on the functional, and whose real carriers often hop as small polarons, while in our tests the electrons' masses of 12 semiconductors were 8% off HSE06's."}, "notes": ["A carrier's mass is the harmonic mean over directions.", "The distance to the next band is the least at one k-point, among the states within 0.1 eV of the edge.", "A density-of-states mass gives the effective density of states at 300 K, and can lie under the conductivity mass where a band isn't parabolic.", "The remaining notes are on the crystal's structure and ground state.", "The gap in r²SCAN is typically 20 to 30% too narrow, by our tests."], "structure": {"cell": {"a": 9.757, "c": 6.983}, "sites": [["Ca", "2d", "1/3", "2/3", 0.0012], ["Ca", "2d", "1/3", "2/3", 0.4845], ["Ca", "6g", 0.019, 0.2628, 0.2588], ["As", "6g", 0.025, 0.3995, 0.7513], ["O", "6g", 0.0712, 0.2932, 0.5997], ["O", "6g", 0.1005, 0.402, 0.9683], ["O", "6g", 0.1158, 0.5932, 0.6871], ["O", "6g", 0.1742, 0.688, 0.252], ["Se", "1a", 0, 0, 0]], "relaxed_in": "r²SCAN", "starting_structure": "a guess, made by putting other elements into another crystal's structure, and relaxing or resizing it with learned potentials"}, "values": {"electron_mass_mₑ": 0.47, "electron_masses_by_direction_mₑ": {"in the ab plane": 0.46, "along c": 0.48}, "electron_density_of_states_mass_mₑ": 0.46, "effective_density_of_conduction_states_at_300_K_per_cm3": 7.8e+18, "conduction_bottom_at": "Γ", "distance_to_the_next_conduction_band_eV": 1.32, "hole_mass_mₑ": 19, "hole_masses_by_direction_mₑ": {"in the ab plane": 16, "along c": 30}, "hole_density_of_states_mass_mₑ": 16, "effective_density_of_valence_states_at_300_K_per_cm3": 1.6e+21, "valence_top_at": "A", "distance_to_the_next_valence_band_eV": 0.0}, "ground_state": {"method": "r²SCAN", "program": "dft", "energy_above_hull_meV_per_atom": 0, "magnetic_order": "none"}, "notes_on_the_results": {"notes": ["Two bands meet at the valence top, to within 5 meV."]}, "run_times": {"this_property": ["r²SCAN single point with band energies, 6 runs (41 atoms, 24 k-points): from 14 s (bands at 27 k-points) to 1.9 min (bands at 320 k-points) on 16 vCPUs (AMD EPYC), summing to 5.4 min.", "BoltzTraP2, band interpolation and Boltzmann transport (41 atoms, 4 bands, 238 irreducible k-points): 6 s on 4 vCPUs (AMD EPYC).", "Together these used 87 vCPU-minutes."]}}